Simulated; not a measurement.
{"material": "R-3m CuInO₂(01-12) on F-43m InAs(110)", "family": "junctions of semiconductors and insulators", "design": {"substrate": "InAs", "film": "CuInO2", "fit": 1}, "method": "One abrupt interface between two stoichiometric slabs in vacuum, at 0 K, with the film strained to the substrate. Indices are on the axes of each space group's standard setting. Each crystal was relaxed beforehand in r²SCAN+rVV10 in VASP. The learned potential PET-MAD ranked its faces and endings, and with D3 chose the arrangement, and but for magnetic metals and some other magnets set the film's thinning and inner displacements and each slab's far face, which DFT holds as they are. r²SCAN+rVV10 in our DFT code (PAW, 480 eV, dipole correction) relaxed up to 6 Å on each side of the interface, and the same atoms of each slab alone, for up to three pairs of endings. The values are those of the pair with the highest work of separation less the cost of its two cuts, which is the potential's less what the bare slabs gain in DFT. Band edges are those of the unstrained bulk crystals in HSE06, plus any spin–orbit shift from r²SCAN in VASP, lined up by the atoms' potentials in each slab's middle, and followed to the interface along any field there.", "check_against_measurements": {"summary": "The valence offsets were compared with published measurements on 103 pairs, whatever face was measured, and the conduction offsets on 40, many of them derived from measured gaps. They were 0.91 and 0.93 eV off (root mean square). Half of the valence offsets were within 0.38 eV, but 19 missed by over 1 eV, and the worst by 3.9 eV. Sorted afterwards, those with a face that is said to be made neutral by a partly filled plane, or with a warning of a field, did no better than predicting no change, and those with a gap of over 6 eV were about 1.2 eV off. The work and the dipole are unchecked. About a fifth of the library was added after this comparison: most of its magnets, ordered alloys and semimetals, every crystal of over 24 atoms, and those with Pr, Nd or a noble gas.", "properties": {"valence offset": {"bar": "missed, with a mean error in a change of 0.92 eV, against a bar of 0.35 and 1.76 for predicting no change", "least_change_taken_as_resolved": "0.95 eV"}, "conduction offset": {"bar": "missed, with a mean error in a change of 0.70 eV, against a bar of 0.35 and 1.42 for predicting no change", "least_change_taken_as_resolved": "0.95 eV"}}}, "known_limit": "Our DFT code often warns that a k-mesh, which is shifted off Γ, lacks the crystal's symmetry. For 107 bulk crystals with that warning, the HSE06 gaps were within 0.1 eV of VASP's. Its effect on the slabs is untested.", "warnings": ["Nothing tests how far the two crystals would react in time, or whether this interface could be grown. Other faces, endings or oxygen contents can give very different values."], "caution": "Some of these results are doubtful; see the notes after them.", "substrate": {"formula": "InAs", "space_group": "F-43m", "lattice_lengths_A": [6.088, 6.088, 6.088], "face": "(110)", "cells_in_the_ending": 1, "outer_planes_before_relaxing": "InAs, InAs at 2.2 Å", "on_the_relaxed_bare_face": "each element's outermost atom lies at a depth of 0.0 Å for As and 0.7 Å for In", "hse06_gap_eV": 0.29, "r2scan_rvv10_gap_without_spin_orbit_coupling_eV": 0.12, "spin_orbit_coupling_included": true, "bare_ionisation_energy_eV": 5.13, "bare_electron_affinity_eV": 4.84}, "film": {"formula": "CuInO2", "space_group": "R-3m", "lattice_lengths_A": [3.299, 3.299, 17.358], "face": "(01-12)", "cells_in_the_ending": 1, "outer_planes_before_relaxing": "O, CuIn at 0.6 Å, O at 1.1 Å, O at 2.7 Å", "on_the_relaxed_bare_face": "each element's outermost atom lies at a depth of 0.0 Å for O, 0.6 Å for Cu and 0.6 Å for In", "note": "The lattice lengths are the unstrained crystal's, and the bare levels the strained film's.", "hse06_gap_eV": 1.69, "r2scan_rvv10_gap_without_spin_orbit_coupling_eV": 0.66, "spin_orbit_coupling_included": true, "bare_ionisation_energy_eV": 5.74, "bare_electron_affinity_eV": 4.05}, "fit": "4 cells of CuInO₂(01-12) on 3 of InAs(110), with [01-1-1] along [001], in 78.6 Å² and 210 atoms; the film is strained by −0.1% and −2.1% in the plane and +1.1% along its normal", "values": {"valence_offset_eV": -0.8, "conduction_offset_eV": 0.6, "work_of_separation_J_per_m2": 1.11, "shortest_distance_across_A": 2.25, "interface_dipole_eV": -0.19, "alignment": "straddling (type I), with the lower conduction edge in InAs and the higher valence edge in InAs"}, "standard_errors": {}, "definitions": {"valence_offset_eV": "The film's valence edge less the substrate's.", "conduction_offset_eV": "The film's conduction edge less the substrate's.", "work_of_separation_J_per_m2": "The energy to part the interface into two relaxed slabs, with the film still strained.", "shortest_distance_across_A": "The shortest distance between an atom of the substrate and one of the film.", "interface_dipole_eV": "How far joining raises the film's levels against the substrate's, from where a common vacuum level puts them."}, "search": ["the learned potential PET-MAD, with D3's dispersion, relaxed 32 placings, and has a work of separation of 1.05 J/m² for this one", "InAs ends, before relaxing and in one cell of its face, in InAs, InAs at 2.2 Å", "CuInO₂ ends, before relaxing and in one cell of its face, in O, CuIn at 0.6 Å, O at 1.1 Å, O at 2.7 Å"], "other_endings": [], "bonding": "shortest distance across 2.25 Å (O–In, the film's atom first); contacts within 1.17 times their covalent radii and 0.7 Å of both atoms' shortest: O–In 2.5 per nm² at 2.25 Å, In–As 3.8 per nm² at 2.72–2.80 Å, Cu–In 5.1 per nm² at 2.77–2.84 Å", "structure": {"cell_A": [[0.0, 6.088, 0.0], [-12.914, 0.0, 0.0], [0.0, 0.0, 60.48]], "symbols": "In As In As In As In As In As In As In As In As In As In As In As In As In As In As In As In As In As In As In As In As In As In As In As In As In As In As In As In As In As In As In As In As In As O Cu In O O Cu In O O Cu In O O Cu In O O Cu In O O Cu In O O Cu In O O Cu In O O Cu In O O Cu In O O Cu In O O Cu In O O Cu In O O Cu In O O Cu In O O Cu In O O Cu In O O Cu In O O Cu In O O Cu In O O Cu In O O Cu In O O Cu In O O Cu In O O Cu In O O Cu In O O Cu In O O Cu In O O Cu In O O Cu In O O Cu In O O Cu In O O Cu In O O Cu In O O Cu In O O Cu In O", "substrate_atoms": 66, "positions_from_the_learned_potential_A": [[-8.61, 0.43, 7.74], [-6.45, 1.72, 7.01], [-6.45, 3.03, 9.32], [-8.6, 4.55, 9.44], [-8.61, 0.02, 11.6], [-6.45, 1.55, 11.54], [-6.46, 3.04, 13.71], [-8.61, 4.57, 13.71], [-4.3, 6.09, 15.87], [-6.46, 1.52, 15.87], [-6.46, 3.04, 18.02], [-4.3, 4.57, 18.02], [-8.61, 0.0, 20.17], [-6.46, 1.52, 20.17], [-6.46, 3.04, 22.32], [-8.61, 4.57, 22.32], [-8.61, 6.06, 24.51], [-6.48, 1.52, 24.47], [-6.46, 3.02, 26.63], [-8.61, 4.57, 26.73], [-8.61, 0.01, 28.89], [-6.33, 1.59, 28.82], [-4.3, 0.43, 7.74], [-2.15, 1.72, 7.01], [-2.14, 3.03, 9.32], [-4.3, 4.55, 9.44], [-4.3, 0.02, 11.6], [-2.15, 1.55, 11.54], [-2.15, 3.04, 13.71], [-4.3, 4.57, 13.71], [-0.0, 6.09, 15.87], [-2.15, 1.52, 15.87], [-2.15, 3.04, 18.02], [-0.0, 4.57, 18.02], [-4.3, 0.0, 20.17], [-2.15, 1.52, 20.17], [-2.15, 3.04, 22.32], [-4.3, 4.57, 22.32], [-4.33, 0.01, 24.45], [-2.15, 1.49, 24.43], [-2.16, 3.01, 26.54], [-4.3, 4.52, 26.56], [-4.23, 0.0, 28.61], [-2.15, 1.62, 28.74], [-12.91, 0.43, 7.74], [-10.76, 1.72, 7.01], [-10.75, 3.03, 9.32], [-12.91, 4.55, 9.44], [-12.91, 0.02, 11.6], [-10.76, 1.55, 11.54], [-10.76, 3.04, 13.71], [0.0, 4.57, 13.71], [-8.61, 6.09, 15.87], [-10.76, 1.52, 15.87], [-10.76, 3.04, 18.02], [-8.61, 4.57, 18.02], [0.0, 0.0, 20.17], [-10.76, 1.52, 20.17], [-10.76, 3.04, 22.32], [0.0, 4.57, 22.32], [-12.89, 0.01, 24.45], [-10.74, 1.52, 24.47], [-10.76, 3.03, 26.62], [-0.01, 4.52, 26.56], [-0.07, 0.0, 28.61], [-10.89, 1.6, 28.82], [-3.75, 1.21, 53.47], [-3.75, 5.58, 52.84], [-2.14, 2.36, 52.84], [-3.75, 3.8, 52.39], [-2.14, 2.15, 50.69], [-2.14, 0.43, 50.1], [-3.75, 3.49, 50.2], [-2.14, 4.77, 49.58], [-3.75, 3.01, 48.04], [-3.75, 1.28, 47.45], [-2.14, 4.32, 47.45], [-3.75, 5.64, 46.86], [-2.14, 3.9, 45.3], [-2.14, 2.17, 44.71], [-3.75, 5.22, 44.71], [-2.14, 0.44, 44.11], [-3.75, 4.8, 42.55], [-3.75, 3.07, 41.96], [-2.14, 0.02, 41.96], [-3.75, 1.34, 41.37], [-2.14, 5.69, 39.81], [-2.14, 3.96, 39.22], [-3.75, 0.91, 39.22], [-2.14, 2.23, 38.62], [-3.75, 0.49, 37.06], [-3.75, 4.85, 36.47], [-2.14, 1.81, 36.47], [-0.52, 3.12, 35.88], [-2.14, 1.37, 34.31], [-2.14, 5.76, 33.57], [-3.75, 2.72, 33.7], [-2.14, 4.0, 32.99], [-3.8, 2.1, 31.65], [-0.48, 0.26, 31.36], [-2.14, 3.36, 30.82], [-0.43, 4.73, 30.38], [-6.98, 1.21, 53.47], [-6.98, 5.58, 52.84], [-5.37, 2.36, 52.84], [-6.98, 3.8, 52.39], [-5.37, 2.15, 50.69], [-5.36, 0.43, 50.1], [-6.98, 3.49, 50.2], [-5.37, 4.77, 49.58], [-6.98, 3.01, 48.04], [-6.98, 1.28, 47.45], [-5.37, 4.32, 47.45], [-6.98, 5.64, 46.86], [-5.37, 3.9, 45.3], [-5.37, 2.17, 44.71], [-6.98, 5.22, 44.71], [-5.37, 0.44, 44.11], [-6.98, 4.8, 42.55], [-6.98, 3.07, 41.96], [-5.37, 0.02, 41.96], [-6.98, 1.34, 41.37], [-5.37, 5.69, 39.81], [-5.37, 3.96, 39.22], [-6.98, 0.91, 39.22], [-5.37, 2.23, 38.62], [-6.98, 0.49, 37.06], [-6.98, 4.85, 36.47], [-5.37, 1.81, 36.47], [-3.75, 3.12, 35.88], [-5.34, 1.34, 34.34], [-5.35, 5.73, 33.62], [-6.96, 2.68, 33.79], [-5.38, 3.98, 33.04], [-7.05, 2.08, 31.77], [-3.81, 0.26, 31.37], [-5.45, 3.32, 30.82], [-3.85, 4.73, 30.38], [-10.21, 1.21, 53.47], [-10.21, 5.58, 52.84], [-8.59, 2.36, 52.84], [-10.21, 3.8, 52.39], [-8.6, 2.15, 50.69], [-8.59, 0.43, 50.1], [-10.21, 3.49, 50.2], [-8.6, 4.77, 49.58], [-10.21, 3.01, 48.04], [-10.21, 1.28, 47.45], [-8.6, 4.32, 47.45], [-10.21, 5.64, 46.86], [-8.6, 3.9, 45.3], [-8.6, 2.17, 44.71], [-10.21, 5.22, 44.71], [-8.6, 0.44, 44.11], [-10.21, 4.8, 42.55], [-10.21, 3.07, 41.96], [-8.6, 0.02, 41.96], [-10.21, 1.34, 41.37], [-8.6, 5.69, 39.81], [-8.6, 3.96, 39.22], [-10.21, 0.91, 39.22], [-8.6, 2.23, 38.62], [-10.21, 0.49, 37.06], [-10.21, 4.85, 36.47], [-8.6, 1.81, 36.47], [-6.98, 3.12, 35.88], [-8.6, 1.36, 34.38], [-8.59, 5.73, 33.77], [-10.24, 2.69, 33.79], [-8.59, 3.99, 33.25], [-10.14, 2.08, 31.77], [-7.04, 0.28, 31.28], [-8.59, 3.44, 31.15], [-7.09, 4.71, 30.42], [-0.52, 1.21, 53.47], [-0.52, 5.58, 52.84], [-11.82, 2.36, 52.84], [-0.52, 3.8, 52.39], [-11.82, 2.15, 50.69], [-11.82, 0.43, 50.1], [-0.52, 3.49, 50.2], [-11.82, 4.77, 49.58], [-0.52, 3.01, 48.04], [-0.52, 1.28, 47.45], [-11.82, 4.32, 47.45], [-0.52, 5.64, 46.86], [-11.82, 3.9, 45.3], [-11.82, 2.17, 44.71], [-0.52, 5.22, 44.71], [-11.82, 0.44, 44.11], [-0.52, 4.8, 42.55], [-0.52, 3.07, 41.96], [-11.82, 0.02, 41.96], [-0.52, 1.34, 41.37], [-11.82, 5.69, 39.81], [-11.82, 3.96, 39.22], [-0.52, 0.91, 39.22], [-11.82, 2.23, 38.62], [-0.52, 0.49, 37.06], [-0.52, 4.85, 36.47], [-11.82, 1.81, 36.47], [-10.21, 3.12, 35.88], [-11.85, 1.34, 34.34], [-11.83, 5.73, 33.61], [-0.52, 2.72, 33.7], [-11.81, 3.99, 33.04], [-0.48, 2.1, 31.64], [-10.14, 0.28, 31.29], [-11.74, 3.32, 30.82], [-10.08, 4.72, 30.42]], "relaxed_positions_A": [[-8.61, 0.43, 7.74], [-6.45, 1.72, 7.01], [-6.45, 3.03, 9.32], [-8.6, 4.55, 9.44], [-8.61, 0.02, 11.6], [-6.45, 1.55, 11.54], [-6.46, 3.04, 13.71], [-8.61, 4.57, 13.71], [-4.3, 6.09, 15.87], [-6.46, 1.52, 15.87], [-6.46, 3.04, 18.02], [-4.3, 4.57, 18.02], [-8.61, 0.0, 20.17], [-6.46, 1.52, 20.17], [-6.46, 3.04, 22.32], [-8.61, 4.57, 22.32], [-8.61, 6.06, 24.52], [-6.48, 1.53, 24.47], [-6.46, 3.03, 26.64], [-8.61, 4.59, 26.74], [-8.6, -0.03, 28.98], [-6.34, 1.6, 28.83], [-4.3, 0.43, 7.74], [-2.15, 1.72, 7.01], [-2.14, 3.03, 9.32], [-4.3, 4.55, 9.44], [-4.3, 0.02, 11.6], [-2.15, 1.55, 11.54], [-2.15, 3.04, 13.71], [-4.3, 4.57, 13.71], [0.0, 6.09, 15.87], [-2.15, 1.52, 15.87], [-2.15, 3.04, 18.02], [0.0, 4.57, 18.02], [-4.3, 0.0, 20.17], [-2.15, 1.52, 20.17], [-2.15, 3.04, 22.32], [-4.3, 4.57, 22.32], [-4.33, 0.02, 24.46], [-2.15, 1.49, 24.42], [-2.15, 3.02, 26.53], [-4.3, 4.53, 26.57], [-4.23, 0.01, 28.65], [-2.15, 1.63, 28.73], [-12.91, 0.43, 7.74], [-10.76, 1.72, 7.01], [-10.75, 3.03, 9.32], [-12.91, 4.55, 9.44], [-12.91, 0.02, 11.6], [-10.76, 1.55, 11.54], [-10.76, 3.04, 13.71], [0.0, 4.57, 13.71], [-8.61, 6.09, 15.87], [-10.76, 1.52, 15.87], [-10.76, 3.04, 18.02], [-8.61, 4.57, 18.02], [0.0, 0.0, 20.17], [-10.76, 1.52, 20.17], [-10.76, 3.04, 22.32], [0.0, 4.57, 22.32], [-12.89, 0.02, 24.46], [-10.73, 1.53, 24.47], [-10.75, 3.03, 26.64], [-0.0, 4.53, 26.57], [-0.06, 0.01, 28.65], [-10.87, 1.6, 28.83], [-3.75, 1.19, 53.49], [-3.75, 5.56, 52.87], [-2.14, 2.33, 52.86], [-3.75, 3.77, 52.42], [-2.14, 2.13, 50.71], [-2.14, 0.4, 50.12], [-3.75, 3.46, 50.22], [-2.14, 4.75, 49.6], [-3.75, 2.99, 48.07], [-3.75, 1.26, 47.47], [-2.14, 4.3, 47.47], [-3.75, 5.62, 46.88], [-2.14, 3.88, 45.32], [-2.14, 2.15, 44.73], [-3.75, 5.2, 44.73], [-2.14, 0.42, 44.13], [-3.75, 4.77, 42.58], [-3.75, 3.04, 41.98], [-2.14, 0.0, 41.98], [-3.75, 1.31, 41.39], [-2.14, 5.67, 39.83], [-2.14, 3.94, 39.24], [-3.75, 0.89, 39.24], [-2.14, 2.21, 38.64], [-3.75, 0.47, 37.09], [-3.75, 4.83, 36.49], [-2.14, 1.79, 36.49], [-0.53, 3.1, 35.9], [-2.14, 1.36, 34.32], [-2.14, 5.75, 33.6], [-3.76, 2.71, 33.72], [-2.14, 3.99, 33.01], [-3.8, 2.09, 31.66], [-0.47, 0.25, 31.37], [-2.14, 3.35, 30.85], [-0.44, 4.71, 30.39], [-6.98, 1.19, 53.49], [-6.98, 5.56, 52.87], [-5.37, 2.33, 52.86], [-6.98, 3.77, 52.42], [-5.37, 2.13, 50.71], [-5.37, 0.4, 50.12], [-6.98, 3.46, 50.22], [-5.37, 4.75, 49.6], [-6.98, 2.99, 48.07], [-6.98, 1.26, 47.47], [-5.37, 4.3, 47.47], [-6.98, 5.62, 46.88], [-5.37, 3.88, 45.32], [-5.37, 2.15, 44.73], [-6.98, 5.2, 44.73], [-5.37, 0.42, 44.13], [-6.98, 4.77, 42.58], [-6.98, 3.04, 41.98], [-5.37, 0.0, 41.98], [-6.98, 1.31, 41.39], [-5.37, 5.67, 39.83], [-5.37, 3.94, 39.24], [-6.98, 0.89, 39.24], [-5.37, 2.21, 38.64], [-6.98, 0.47, 37.09], [-6.98, 4.83, 36.49], [-5.37, 1.79, 36.49], [-3.75, 3.1, 35.9], [-5.34, 1.34, 34.36], [-5.36, 5.72, 33.63], [-6.96, 2.68, 33.81], [-5.39, 3.98, 33.05], [-7.05, 2.06, 31.79], [-3.82, 0.25, 31.37], [-5.45, 3.31, 30.86], [-3.85, 4.71, 30.39], [-10.21, 1.19, 53.49], [-10.21, 5.56, 52.87], [-8.6, 2.33, 52.86], [-10.21, 3.77, 52.42], [-8.6, 2.13, 50.71], [-8.6, 0.4, 50.12], [-10.21, 3.46, 50.22], [-8.6, 4.75, 49.6], [-10.21, 2.99, 48.07], [-10.21, 1.26, 47.47], [-8.6, 4.3, 47.47], [-10.21, 5.62, 46.88], [-8.6, 3.88, 45.32], [-8.6, 2.15, 44.73], [-10.21, 5.2, 44.73], [-8.6, 0.42, 44.13], [-10.21, 4.77, 42.58], [-10.21, 3.04, 41.98], [-8.6, 0.0, 41.98], [-10.21, 1.31, 41.39], [-8.6, 5.67, 39.83], [-8.6, 3.94, 39.24], [-10.21, 0.89, 39.24], [-8.6, 2.21, 38.64], [-10.21, 0.47, 37.09], [-10.21, 4.83, 36.49], [-8.6, 1.79, 36.49], [-6.98, 3.1, 35.9], [-8.6, 1.36, 34.39], [-8.6, 5.74, 33.75], [-10.24, 2.68, 33.81], [-8.6, 3.99, 33.25], [-10.14, 2.07, 31.79], [-7.08, 0.25, 31.36], [-8.6, 3.41, 31.17], [-7.11, 4.71, 30.43], [-0.52, 1.19, 53.49], [-0.53, 5.56, 52.87], [-11.82, 2.33, 52.86], [-0.52, 3.77, 52.42], [-11.83, 2.13, 50.71], [-11.82, 0.4, 50.12], [-0.53, 3.46, 50.22], [-11.83, 4.75, 49.6], [-0.53, 2.99, 48.07], [-0.53, 1.26, 47.47], [-11.83, 4.3, 47.47], [-0.53, 5.62, 46.88], [-11.83, 3.88, 45.32], [-11.83, 2.15, 44.73], [-0.53, 5.2, 44.73], [-11.83, 0.42, 44.13], [-0.53, 4.77, 42.58], [-0.53, 3.04, 41.98], [-11.83, 0.0, 41.98], [-0.53, 1.31, 41.39], [-11.83, 5.67, 39.83], [-11.83, 3.94, 39.24], [-0.53, 0.89, 39.24], [-11.83, 2.21, 38.64], [-0.53, 0.47, 37.09], [-0.53, 4.83, 36.49], [-11.83, 1.79, 36.49], [-10.21, 3.1, 35.9], [-11.85, 1.34, 34.36], [-11.83, 5.72, 33.63], [-0.53, 2.71, 33.72], [-11.81, 3.98, 33.05], [-0.48, 2.09, 31.66], [-10.12, 0.25, 31.36], [-11.75, 3.31, 30.86], [-10.08, 4.71, 30.43]], "largest_force_eV_per_A": 0.028}, "notes_on_the_results": {"warnings": ["r²SCAN all but closes InAs's gap, so its edges are less sure."]}, "run_times": ["structure search with the learned potential PET-MAD and D3 (210 atoms): 335 s on 16 vCPUs (AMD EPYC).", "r²SCAN+rVV10 potentials and edges of a bulk crystal in our DFT code, 2 runs (2 to 4 atoms): 4 to 5 s each on 16 vCPUs (AMD EPYC).", "HSE06 band edges of a bulk crystal in our DFT code, 2 runs (2 to 4 atoms): 6 to 9 s each on 16 vCPUs (AMD EPYC).", "r²SCAN+rVV10 relaxation of a slab in our DFT code, 3 runs (66 to 210 atoms): 69 to 1,042 s each on 16 vCPUs (AMD EPYC, Intel Xeon).", "r²SCAN+rVV10 single point of a slab in our DFT code, 3 runs (66 to 210 atoms): 53 to 428 s each on 16 vCPUs (AMD EPYC, Intel Xeon)."]}